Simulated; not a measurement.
{"series": "Adsorption of the hydrogen halides on fluorinated bixbyite Y₂O₃(111), with 9.3 F per nm²", "what_changes": "the halogen", "about": "These values are gathered from the members' own records, and the series may have further members that aren't given here. A pair of members is compared in the methods that have both. The methods disagree on it if two put it in opposite orders, each by more than any stated margin, and it's otherwise too close to tell if one is within that margin. Signs are counted likewise. A percentage is null where the mean size is within the margin. Agreement between methods doesn't show that they're right.", "quantities": [{"quantity": "adsorption energy, in eV", "methods_and_checks": ["Plane-wave PAW DFT, with one adsorbate in a periodic slab's cell. A learned potential proposed the poses, r²SCAN+rVV10 relaxed the best, and the other functionals took its lowest structure, which they relaxed again on metals and left as it was elsewhere, so another form may be lower in them. Each value is for the lowest structure found in which the adsorbate stays whole, counted from the clean slab and the free adsorbate, and is negative for binding. A member that reacted in every start, or in effect in its lowest structure, is missing. Reactions weren't searched for and no barrier was calculated, so a member with no remark on a lower product may be only metastable too. Members can also differ in their cell, as each one's coverage shows, and unlike surfaces in their slab's thickness and in how fully they're ended."], "members": [{"member": "HF", "note": "0.5 per nm²; F bonded to the surface's Y at 2.40 Å, hydrogen-bonded; the search also met a lower product of a reaction, at -1.63 eV in r²SCAN+rVV10; its class is unchecked against measurements", "r²SCAN+rVV10": -0.89, "rev-vdW-DF2": -0.76, "RPBE-D3": -0.65, "HSE06-D3": -0.79, "ωB97M-V": -0.82}, {"member": "HCl", "note": "0.5 per nm²; Cl bonded to the surface's Y at 2.89 Å, hydrogen-bonded, with 1 Y–F bond of the slab opened; the search also met a lower product of a reaction, at -1.70 eV in r²SCAN+rVV10; its class is unchecked against measurements", "r²SCAN+rVV10": -0.58, "rev-vdW-DF2": -0.44, "RPBE-D3": -0.32, "HSE06-D3": -0.59, "ωB97M-V": -0.43}, {"member": "HBr", "note": "0.5 per nm²; Br bonded to the surface's Y at 3.04 Å, hydrogen-bonded, with 1 Br–H bond much stretched, with 1 Y–F bond of the slab opened; the search also met a lower product of a reaction, at -1.79 eV in r²SCAN+rVV10; its class is unchecked against measurements; its own record has a doubt", "r²SCAN+rVV10": -0.57, "rev-vdW-DF2": -0.39, "RPBE-D3": -0.31, "HSE06-D3": -0.63, "ωB97M-V": -0.41}], "agreement": {"margin": 0.05, "all methods": {"on_each_member's_sign": {"agree": 3, "disagree": 0}, "on_each_pair's_order": {"agree": 2, "disagree": 0, "too_close_to_tell": 1}}, "rev-vdW-DF2 against r²SCAN+rVV10": {"on_each_member's_sign": {"agree": 3, "disagree": 0}, "on_each_pair's_order": {"agree": 2, "disagree": 0, "too_close_to_tell": 1}, "mean_difference": 0.15, "mean_absolute_difference_as_percent_of_the_mean_size": 22.1, "mean_absolute_difference_in_changes_between_members_as_percent_of_their_mean_size": 15.6}, "RPBE-D3 against r²SCAN+rVV10": {"on_each_member's_sign": {"agree": 3, "disagree": 0}, "on_each_pair's_order": {"agree": 2, "disagree": 0, "too_close_to_tell": 1}, "mean_difference": 0.253, "mean_absolute_difference_as_percent_of_the_mean_size": 37.3, "mean_absolute_difference_in_changes_between_members_as_percent_of_their_mean_size": 6.2}, "HSE06-D3 against r²SCAN+rVV10": {"on_each_member's_sign": {"agree": 3, "disagree": 0}, "on_each_pair's_order": {"agree": 2, "disagree": 0, "too_close_to_tell": 1}, "mean_difference": 0.01, "mean_absolute_difference_as_percent_of_the_mean_size": 8.3, "mean_absolute_difference_in_changes_between_members_as_percent_of_their_mean_size": 50.0}, "ωB97M-V against r²SCAN+rVV10": {"on_each_member's_sign": {"agree": 3, "disagree": 0}, "on_each_pair's_order": {"agree": 2, "disagree": 0, "too_close_to_tell": 1}, "mean_difference": 0.127, "mean_absolute_difference_as_percent_of_the_mean_size": 18.6, "mean_absolute_difference_in_changes_between_members_as_percent_of_their_mean_size": 28.1}}}]}